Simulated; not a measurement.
{"formula": "NaAuI6", "space_group": "P-1", "property": "Bader charges", "method": {"name": "r²SCAN+rVV10, with Bader's analysis of the density", "program": "our DFT code", "known_error": "In our tests on over 100 crystals, our DFT code's and VASP's mean charges of an element differed by 0.01 e in the median, and by about 0.3 e at most, in perchlorates, where our DFT code's match a calculation with all the electrons."}, "notes": ["Sites are numbered by element in the order of the structure's list, and are given only where an element's atoms differ by 0.05 e or more.", "A Bader charge is not an oxidation state: in a salt it's usually smaller, and in an alloy it also counts how the atoms share the space.", "Our own script averages the atoms' charges, and gives any maximum of the density on a bond between two like atoms of a non-metal or metalloid to those atoms.", "The values leave out spin–orbit coupling.", "The remaining notes are on the crystal's structure and ground state.", "With spin–orbit coupling a gap in r²SCAN+rVV10 is usually too narrow, so it needn't be nearer the real one than the gap without."], "caution": "The crystal's structure or ground state is in some doubt; see the notes after the results.", "values": {"mean_charges_e": {"Na": 0.87, "Au": 0.12, "I": -0.16}, "charges_of_unlike_sites_e": {"I1": -0.18, "I2": -0.02, "I3": -0.29}, "mean_basin_volumes_Å3": {"Na": 10.8, "Au": 23.4, "I": 45.2}}, "structure": {"cell": {"a": 4.526, "b": 7.681, "c": 9.675, "alpha": 91.17, "beta": 105.34, "gamma": 86.86}, "sites": [["Na", "1a", 0, 0, 0], ["Au", "1e", 0.5, 0.5, 0], ["I", "2i", 0.0521, 0.3474, 0.8074], ["I", "2i", 0.3856, 0.1237, 0.5815], ["I", "2i", 0.4123, 0.7798, 0.8321]], "relaxed_in": "r²SCAN+rVV10", "starting_structure": "a guess, made by putting other elements into another crystal's structure, and relaxing or resizing it with learned potentials"}, "ground_state": {"method": "r²SCAN+rVV10", "program": "our DFT code", "energy_above_hull_meV_per_atom": 22, "magnetic_order": "none"}, "notes_on_the_results": {"notes": ["The basins leave out 6% of the cell, where the density is under 0.001 electrons per bohr³.", "The remaining notes are on the crystal's structure and ground state.", "In our tests on compounds of Rh, Ir, Pd, Pt or Au with oxygen or a halogen, so narrow a gap in r²SCAN+rVV10 was typically 45 to 65% narrower than HSE06's, which may itself be too wide."]}, "run_times": {"this_property": ["Our DFT code, r²SCAN+rVV10 single point with Bader charges (8 atoms, 126 k-points): 16 s on 16 vCPUs (Intel Xeon)."]}}